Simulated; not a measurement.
{"property": "cleavage with guests", "host": "TaN", "host_structure": "WC-type", "plane": "(1 0 -1 0)", "guest": "Si on Ta sites", "coverage": "2.95 per nm², which is 1 in 4 of the plane's own cells", "series": ["The cleavage of WC-type TaN on (1 0 -1 0), with guests on Ta sites, 1 in 4 cells", "The cleavage of WC-type TaN on (1 0 -1 0), with Si on Ta sites"], "definition": "The guests lie in an ordered sheet at the cut. The work of separation is the energy to part the crystal at a cut, per unit area, and so is the sum of the two new faces' energies. The rigid one moves the two sides apart with no atom relaxed, and the traction is its slope with the opening. The relaxed work's change for each guest is the guest's energy on the new face less that in the crystal, which is the segregation energy in Rice and Wang's theory of embrittlement. A negative one weakens the crystal. The number of guests is fixed, as in a fast fracture, and every cell is neutral. The relaxed work takes them from their lowest form in the crystal to their lowest on a face, and the rigid one parts the crystal as it has relaxed around them. The rigid values are those of one cut. The cut one layer further along, or one that leaves the guests on the other half, can be weaker. Other defects of the same atoms in the crystal, such as an interstitial guest beside a vacancy, weren't searched, and may be lower. The z axis is the plane's normal, so a slab's upper face is (1 0 -1 0).", "method": "r²SCAN in VASP 6.6.1 (a patched build), on 40 sites that are 12.7 Å thick, in a cell of 5.87 × 6.47 Å at 63°, with about 12.5 Å of vacuum once they're apart. The learned potential PET-MAD ranked the plane's cuts, of which r²SCAN's lowest was taken, and searched the clean faces for a reconstruction in this cell. It then relaxed the guest from the faces' outermost Ta sites, and from each sort of Ta site in the crystal, in 34 relaxations. r²SCAN relaxed the lowest forms, and every value and structure here is DFT's. In the crystal the plane's lattice and the cell's lean were held, and its height relaxed on the coarser mesh, so the traction at no opening isn't quite zero. The guest was given no moment of its own in its relaxations. In the guest's relaxations, the host's own atoms were given moments only on a face whose clean form has some. Proposed forms in which a layer peels off were left out, since in a metastable crystal they begin another phase. So were clean faces on which the search's heat or hard shakes had put an atom on another element's site, or sunk one metal below another, which takes diffusion. The slab's middle, with 8 of its atoms, was held as in the crystal. The rest was relaxed on 16 k-points, and the energy is on 48 k-points, with Methfessel–Paxton smearing of 0.2 eV and, where its faces differ, a dipole correction. A relaxation had that only if the slab has a gap and its two vacuum levels differ by over 1 eV. The closed cell has the same points in the plane, and its cut was opened by lengthening its third vector, with fewer points along that as it opens, which can move the curve's tail by up to 3% of the work. All values are from plane waves to 600 eV and the PAW datasets Ta_sv_GW, N_GW_new and Si. Stresses were corrected for the basis's Pulay stress. Moments, parallel on each face, were tried on any d elements among the atoms that lose bonds, and then also on any C or N that loses about three or more. A magnetic state is given if it's over 4 meV lower, so where moments are just setting in, a traction can be too high by a few per cent of the peak. PBEsol, RPBE and r²SCAN+rVV10 repeated the key energies, and the traction at r²SCAN's peak, as single points on its structures, strained to their own lattices, but for r²SCAN+rVV10, which is on r²SCAN's. The other functionals had the starting moments of r²SCAN's magnetic states, and tried no others. Bader's charges are from critic2. Neighbours are listed out to 2.72 Å, or to 1.22 times the nearest one's distance if that is more, and gaps are those on the k-mesh. There is no spin–orbit coupling, zero-point motion or temperature.", "known_errors": "Values of this sort haven't been checked against measurements. In a few tests, a finer k-mesh, a thicker slab or single points in a second code, our DFT code, moved a guest's change in the relaxed work by about 0.01 eV, or under 1% of its cell's work. A harder search of 9 random cases moved none by over 0.01 eV. Those forms are included, but a face, or a guest on a site, may have a lower one too. The changes in the rigid work and the traction depend far more on the guest's form, and on how it lies to the cut: with N in AlN, two equally low forms give the first as 0.0 and −1.0 eV. ", "doubts": ["Some of these results are doubtful; see the notes after them."], "change_in_the_relaxed_work_eV_per_guest": {"r2SCAN": -0.99, "PBEsol": -0.84, "RPBE": -0.58, "r2SCAN+rVV10": -1.05}, "agreement_on_that_change": "The methods agree on the sign. They span 0.47 eV, or 54% of their mean size.", "change_in_the_relaxed_work_percent": {"r2SCAN": -11.3, "PBEsol": -9.5, "RPBE": -9.2, "r2SCAN+rVV10": -10.1}, "change_in_the_rigid_work_eV_per_guest": {"r2SCAN": null, "PBEsol": -3.0, "RPBE": -3.06, "r2SCAN+rVV10": null}, "change_in_the_peak_traction_percent": {"r2SCAN": -28.9, "PBEsol": -26.7, "RPBE": -29.4, "r2SCAN+rVV10": -28.1}, "agreement_on_the_traction's_change": "The methods agree on the sign. They span 2.7 percentage points, or 10% of their mean size.", "relaxed_work_of_separation_J_per_m2": {"with_guests": {"r2SCAN": 3.7, "PBEsol": 3.8, "RPBE": 2.65, "r2SCAN+rVV10": 4.44}, "clean": {"r2SCAN": 4.17, "PBEsol": 4.2, "RPBE": 2.92, "r2SCAN+rVV10": 4.94}}, "peak_traction_GPa": {"with_guests": {"r2SCAN": 44.7, "PBEsol": 46.2, "RPBE": 39.1, "r2SCAN+rVV10": 46.7}, "clean": {"r2SCAN": 62.9, "PBEsol": 63.0, "RPBE": 55.3, "r2SCAN+rVV10": 65.0}}, "cut": {"bonds_broken_in_the_cell": "8 Ta–N of 2.23 Å", "outermost_atoms": "4 N on the upper face and 4 Ta on the lower", "gap_between_its_atomic_planes_ang": 1.7}, "perfect_crystal_r2SCAN": {"space_group": "P-6m2 (187)", "conventional_cell_to_which_the_indices_refer": {"a_ang": 2.936, "c_ang": 2.885, "gamma": 120.0}, "atoms": [{"element": "Ta", "neighbours_ang": "6 N at 2.226", "bader_charge_e": 1.64}, {"element": "N", "neighbours_ang": "6 Ta at 2.226", "bader_charge_e": -1.64}]}, "guest_in_the_crystal_r2SCAN": {"distance_from_the_cut's_middle_ang": 0.85, "neighbours_ang": "6 N at 2.291", "bader_charge_e": 1.0, "expansion_along_the_normal_ang": -0.05, "starts_on_the_coarser_mesh": [{"start": "one of the search's", "ended": "as the one given"}], "structure": {"cell_ang": [[0.0, -5.872, 0.0], [5.769, -2.936, 0.0], [0.0, -1.468, 12.663]], "atoms_ang": ["N -1.510 0.032 1.702", "Ta 0.000 -2.919 3.329", "N -1.433 -1.468 4.214", "Ta 0.000 -4.405 5.890", "N -1.438 -2.936 6.751", "Ta 0.000 -5.871 8.458", "N -1.435 -4.404 9.292", "Ta 0.000 -7.357 11.023", "N -1.436 -5.872 11.825", "Ta 2.867 -1.468 0.855", "N 1.510 0.032 1.702", "Ta 2.885 -2.936 3.374", "N 1.433 -1.468 4.214", "Ta 2.884 -4.404 5.907", "N 1.438 -2.936 6.751", "Ta 2.884 -5.872 8.442", "N 1.435 -4.404 9.292", "Ta 2.885 -7.340 10.971", "N 1.436 -5.872 11.825", "Ta 5.769 -1.469 0.849", "N 4.259 -0.032 1.703", "Ta 5.769 -2.952 3.329", "N 4.339 -1.467 4.213", "Ta 5.769 -4.402 5.899", "N 4.331 -2.936 6.752", "Ta 5.769 -5.873 8.451", "N 4.334 -4.404 9.292", "Ta 5.769 -7.323 11.023", "N 4.262 -5.873 11.790", "Ta 8.671 -1.468 0.855", "N 7.279 -0.032 1.703", "Ta 8.654 -2.936 3.374", "N 7.199 -1.467 4.213", "Ta 8.655 -4.404 5.907", "N 7.207 -2.936 6.752", "Ta 8.655 -5.872 8.442", "N 7.204 -4.404 9.292", "Ta 8.654 -7.340 10.971", "N 7.277 -5.873 11.790", "Si 0.000 -1.465 0.847"]}}, "guest_on_a_face_r2SCAN": {"face": "lower", "height_over_the_host's_outermost_atom_ang": -0.51, "neighbours_ang": "4 N at 2.022", "bader_charge_e": 1.77, "work_function_eV": {"upper_face": 5.45, "lower_face": 3.88}, "starts_on_the_coarser_mesh": [{"start": "one of the search's", "ended": "as the one given"}], "structure": {"cell_ang": [[0.0, -5.872, 0.0], [5.769, -2.936, 0.0], [0.0, 0.0, 23.5]], "atoms_ang": ["N 0.058 -0.086 6.105", "Ta 0.002 -2.936 8.759", "N -1.461 -1.469 9.656", "Ta -0.001 -4.405 11.335", "N -1.443 -2.937 12.183", "Ta -0.001 -5.873 13.888", "N -1.443 -4.405 14.729", "Ta 0.000 -7.341 16.488", "N -1.443 -5.873 17.088", "Ta 4.351 -1.469 6.460", "N 2.825 -0.086 6.105", "Ta 2.882 -2.936 8.759", "N 1.442 -1.469 9.660", "Ta 2.884 -4.405 11.335", "N 1.442 -2.937 12.183", "Ta 2.884 -5.873 13.888", "N 1.442 -4.405 14.729", "Ta 2.883 -7.341 16.488", "N 1.442 -5.873 17.088", "Ta 7.211 -1.469 6.461", "N 5.828 0.083 6.105", "Ta 5.771 -2.938 8.759", "N 4.345 -1.469 9.656", "Ta 5.769 -4.405 11.335", "N 4.326 -2.937 12.183", "Ta 5.769 -5.873 13.888", "N 4.326 -4.405 14.729", "Ta 5.769 -7.341 16.488", "N 4.326 -5.873 17.088", "Ta 10.071 -1.469 6.460", "N 8.594 0.083 6.105", "Ta 8.651 -2.938 8.759", "N 7.211 -1.469 9.662", "Ta 8.653 -4.405 11.335", "N 7.211 -2.937 12.183", "Ta 8.653 -5.873 13.888", "N 7.211 -4.405 14.730", "Ta 8.653 -7.341 16.488", "N 7.211 -5.873 17.088", "Si 1.442 -1.469 6.614"]}}, "clean_slab_r2SCAN": {"work_function_eV": {"upper_face": 5.45, "lower_face": 3.86}, "largest_move_from_the_crystal's_sites_ang": 1.84}, "rigid_opening_with_guests_r2SCAN": {"columns": ["opening_ang", "energy_J_per_m2", "traction_GPa", "largest_moment_muB"], "rows": ["0 | 0.0 | 0.14 | –", "0.25 | 0.582 | 38.7 | –", "0.45 | 1.442 | 44.7 | –", "0.65 | 2.307 | 40.9 | –", "0.9 | 3.218 | 32.7 | 0.19", "1.4 | 4.321 | 11.2 | 0.67", "2.2 | 4.836 | 3.76 | 0.51", "apart | 5.202 | – | 0.42"]}, "rigid_opening_clean_r2SCAN": {"columns": ["opening_ang", "energy_J_per_m2", "traction_GPa", "largest_moment_muB"], "rows": ["0 | 0.0 | 0.01 | –", "0.25 | 0.727 | 50.0 | –", "0.45 | 1.879 | 62.3 | –", "0.51 | 2.256 | 62.9 | –", "0.65 | 3.128 | 60.9 | –", "0.9 | 4.535 | 50.7 | –", "1.4 | 6.119 | 12.6 | 0.72", "2.2 | 6.695 | 3.99 | 0.78", "apart | 6.938 | – | 0.2"]}, "notes_on_the_results": {"doubts": ["From either of two starts, a single point for PBEsol's value kept under half the moments of the state that it repeats, so it may be another magnetic state's.", "From either of two starts, a single point for RPBE's value kept under half the moments of the state that it repeats, so it may be another magnetic state's.", "r²SCAN gave the host's atoms at the faces moments of up to 0.42 μB, though the crystal isn't a magnet. It tends to overstate metals' magnetism.", "Even in the plane's own cell, the clean faces are a reconstruction that the search found, and which may need heat to form. Relaxed as they were cut, their work without spin is 1.98 J/m², or 48%, higher.", "In r²SCAN, with or without rVV10, the rigid cut's Ta face has several magnetic orders, and the cuts with and without the guest needn't be in the same one, so those two changes in the rigid work aren't given."]}, "run_times": ["r²SCAN relaxation of the crystal, in VASP (2 atoms): 229 s on 16 vCPUs (AMD EPYC).", "a search of cuts and their faces on the learned potential PET-MAD (10 atoms): 109 s on 16 vCPUs (AMD EPYC).", "r²SCAN relaxation of a slab, in VASP, 2 runs (10 atoms): 263 to 290 s each on 16 vCPUs (AMD EPYC).", "r²SCAN trial of moments, in VASP (10 atoms): 219 s on 16 vCPUs (AMD EPYC).", "r²SCAN relaxation of a slab, from a shake, in VASP (10 atoms): 478 s on 16 vCPUs (AMD EPYC).", "a search of faces in a wider cell on the learned potential PET-MAD (40 atoms): 562 s on 16 vCPUs (AMD EPYC).", "r²SCAN relaxation of a slab, in VASP, 2 runs (40 atoms): 622 to 1,534 s each on 32 vCPUs (AMD EPYC, Intel Xeon).", "r²SCAN trial of moments, in VASP (40 atoms): 1,871 s on 32 vCPUs (Intel Xeon).", "r²SCAN relaxation of a slab, from a shake, in VASP (40 atoms): 2,639 s on 32 vCPUs (AMD EPYC).", "a search of a guest's sites on the learned potential PET-MAD (40 atoms): 104 s on 16 vCPUs (AMD EPYC).", "r²SCAN single point of the closed cell, in VASP, 3 runs (40 atoms): 424 to 963 s each on 32 vCPUs (AMD EPYC, Intel Xeon).", "r²SCAN single point of a slab, in VASP, 4 runs (40 atoms): 1,896 to 8,590 s each on 32 vCPUs (AMD EPYC).", "r²SCAN single point of a partly opened cut, in VASP, 13 runs (40 atoms): 912 to 4,632 s each on 32 vCPUs (AMD EPYC, Intel Xeon).", "PBEsol relaxation of the crystal, in VASP (2 atoms): 56 s on 16 vCPUs (AMD EPYC).", "PBEsol single point of the closed cell, in VASP, 2 runs (40 atoms): 699 to 829 s each on 32 vCPUs (AMD EPYC).", "PBEsol single point of a slab, in VASP, 6 runs (40 atoms): 650 to 4,201 s each on 32 vCPUs (AMD EPYC).", "PBEsol single point of a partly opened cut, in VASP, 2 runs (40 atoms): 806 to 984 s each on 32 vCPUs (AMD EPYC).", "RPBE relaxation of the crystal, in VASP (2 atoms): 53 s on 16 vCPUs (AMD EPYC).", "RPBE single point of the closed cell, in VASP, 2 runs (40 atoms): 761 to 884 s each on 32 vCPUs (AMD EPYC).", "RPBE single point of a slab, in VASP, 5 runs (40 atoms): 593 to 4,256 s each on 32 vCPUs (AMD EPYC, Intel Xeon).", "RPBE single point of a partly opened cut, in VASP, 2 runs (40 atoms): 680 to 906 s each on 32 vCPUs (AMD EPYC, Intel Xeon).", "r²SCAN+rVV10 single point of the closed cell, in VASP, 2 runs (40 atoms): 996 to 1,363 s each on 32 vCPUs (AMD EPYC).", "r²SCAN+rVV10 single point of a slab, in VASP, 4 runs (40 atoms): 2,311 to 4,788 s each on 32 vCPUs (AMD EPYC, Intel Xeon).", "r²SCAN+rVV10 single point of a partly opened cut, in VASP, 2 runs (40 atoms): 654 to 1,014 s each on 32 vCPUs (AMD EPYC, Intel Xeon).", "r²SCAN relaxation of the crystal with its guest, in VASP, 2 runs (40 atoms): 977 to 1,739 s each on 32 vCPUs (AMD EPYC)."]}